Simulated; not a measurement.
{"series": "N replaced by 3 Br, on bare AlN(10-10)", "what_changes": "the coverage", "about": "These values are gathered from the members' own records, and the series may have further members that aren't given here. A pair of members is compared in the methods that have both. The methods disagree on it if two put it in opposite orders, each by more than any stated margin, and it's otherwise too close to tell if one is within that margin. Signs are counted likewise. A percentage is null where the mean size is within the margin. Agreement between methods doesn't show that they're right.", "quantities": [{"quantity": "the mean energy of N(surface) + 3 HBr(g) → 3 Br(surface) + NH₃(g), in eV", "methods_and_checks": ["r²SCAN+rVV10, on the lowest structures that a search on learned potentials and DFT's relaxations found. A mean or a change counts from the starting surface. RPBE, rev-vdW-DF2 and HSE06 are single points on the r²SCAN+rVV10 structures and lattice, and of those only rev-vdW-DF2 has dispersion. The cell keeps the untreated lattice, so a modified layer can be strained. Energies have no zero-point, thermal or spin–orbit terms, and none is a barrier. These values haven't been checked against measurements."], "members": [{"member": "1.1 per nm², or 1/6 for each (1×1) cell of the unreconstructed face", "note": "The added atoms lie on the surface, and break none of its back bonds. New bonds among the surface's own atoms: 1 Al–N.", "r²SCAN+rVV10": -5.2, "RPBE": -3.92, "rev-vdW-DF2": -4.74, "HSE06": -4.69}, {"member": "2.2 per nm², or 1/3 for each (1×1) cell of the unreconstructed face", "note": "Back bonds broken in the cell, besides those of the atoms that were exchanged: 0. Added atoms that lie beneath a neighbour: 0. Atoms other than H, N, O, S and halogens that lie over 1.2 Å from the starting places that they best match: 1 Al (up to 1.2 Å). New bonds among the surface's own atoms: 2 Al–N.", "r²SCAN+rVV10": -4.93, "RPBE": -3.57, "rev-vdW-DF2": -4.49, "HSE06": -4.36}, {"member": "3.2 per nm², or 1/2 for each (1×1) cell of the unreconstructed face", "note": "Back bonds broken in the cell, besides those of the atoms that were exchanged: 1. Added atoms that lie beneath a neighbour: 1. Atoms other than H, N, O, S and halogens that lie over 1.2 Å from the starting places that they best match: 1 Al (up to 5.6 Å; 1 lifted by over 1.5 Å, and at most 2.8). New bonds among the surface's own atoms: 3 Al–N.", "r²SCAN+rVV10": -3.93, "RPBE": -2.62, "rev-vdW-DF2": -3.56, "HSE06": -3.36}, {"member": "4.3 per nm², or 2/3 for each (1×1) cell of the unreconstructed face", "note": "Back bonds broken in the cell, besides those of the atoms that were exchanged: 1. Added atoms that lie beneath a neighbour: 2. Atoms other than H, N, O, S and halogens that lie over 1.2 Å from the starting places that they best match: 1 Al (up to 6.2 Å; 1 lifted by over 1.5 Å, and at most 5.6). New bonds among the surface's own atoms: 3 Al–N.", "r²SCAN+rVV10": -3.28, "RPBE": -2.16, "rev-vdW-DF2": -2.96, "HSE06": -2.78}], "agreement": {"margin": 0.03, "all methods": {"on_each_member's_sign": {"agree": 4, "disagree": 0}, "on_each_pair's_order": {"agree": 6, "disagree": 0}}, "RPBE against r²SCAN+rVV10": {"on_each_member's_sign": {"agree": 4, "disagree": 0}, "on_each_pair's_order": {"agree": 6, "disagree": 0}, "mean_difference": 1.27, "mean_absolute_difference_as_percent_of_the_mean_size": 29.2, "mean_absolute_difference_in_changes_between_members_as_percent_of_their_mean_size": 11.1}, "rev-vdW-DF2 against r²SCAN+rVV10": {"on_each_member's_sign": {"agree": 4, "disagree": 0}, "on_each_pair's_order": {"agree": 6, "disagree": 0}, "mean_difference": 0.397, "mean_absolute_difference_as_percent_of_the_mean_size": 9.2, "mean_absolute_difference_in_changes_between_members_as_percent_of_their_mean_size": 7.2}, "HSE06 against r²SCAN+rVV10": {"on_each_member's_sign": {"agree": 4, "disagree": 0}, "on_each_pair's_order": {"agree": 6, "disagree": 0}, "mean_difference": 0.537, "mean_absolute_difference_as_percent_of_the_mean_size": 12.4, "mean_absolute_difference_in_changes_between_members_as_percent_of_their_mean_size": 4.0}}}, {"quantity": "the rise of the vacuum level over the slab's inside, in eV", "methods_and_checks": [{"for": ["1.1 per nm², or 1/6 for each (1×1) cell of the unreconstructed face"], "about": "r²SCAN+rVV10, on the lowest structures that a search on learned potentials and DFT's relaxations found. A mean or a change counts from the starting surface. RPBE, rev-vdW-DF2 and HSE06 are single points on the r²SCAN+rVV10 structures and lattice, and of those only rev-vdW-DF2 has dispersion. The cell keeps the untreated lattice, so a modified layer can be strained. Energies have no zero-point, thermal or spin–orbit terms, and none is a barrier. These values haven't been checked against measurements."}, {"for": ["2.2 per nm², or 1/3 for each (1×1) cell of the unreconstructed face", "3.2 per nm², or 1/2 for each (1×1) cell of the unreconstructed face", "4.3 per nm², or 2/3 for each (1×1) cell of the unreconstructed face"], "about": "r²SCAN+rVV10, on the lowest structures that a search on learned potentials and DFT's relaxations found. A mean or a change counts from the starting surface. RPBE, rev-vdW-DF2 and HSE06 are single points on the r²SCAN+rVV10 structures and lattice, and of those only rev-vdW-DF2 has dispersion. The cell keeps the untreated lattice, so a modified layer can be strained. Energies have no zero-point, thermal or spin–orbit terms, and none is a barrier. These values haven't been checked against measurements. A rebuilt layer's shift of levels depends on the structure that its search ended in, which all the methods share. In 76 such layers a second search moved it by a mean 22% (0.24 eV) in r²SCAN+rVV10, and by up to 2 eV, with a change of sign. It moved 78 plain overlayers' shifts by a mean 4%, and seven of those by 0.05 to 0.5 eV."}], "members": [{"member": "1.1 per nm², or 1/6 for each (1×1) cell of the unreconstructed face", "r²SCAN+rVV10": 0.99, "RPBE": 0.97, "rev-vdW-DF2": 0.91, "HSE06": 1.07}, {"member": "2.2 per nm², or 1/3 for each (1×1) cell of the unreconstructed face", "r²SCAN+rVV10": 1.4, "RPBE": 1.35, "rev-vdW-DF2": 1.25, "HSE06": 1.51}, {"member": "3.2 per nm², or 1/2 for each (1×1) cell of the unreconstructed face", "r²SCAN+rVV10": 1.12, "RPBE": 1.07, "rev-vdW-DF2": 0.97, "HSE06": 1.22}, {"member": "4.3 per nm², or 2/3 for each (1×1) cell of the unreconstructed face", "RPBE": 2.48, "rev-vdW-DF2": 2.33, "HSE06": 2.69}]}, {"quantity": "the energy to take off AlBr₃(g), in eV", "methods_and_checks": ["r²SCAN+rVV10. Each value is one local removal from the lowest structure that a search found, with ligands from within 5 Å. What stays behind was only relaxed, so a value is an upper bound, and can jump by several eV between members with the atom that was within reach and how well its hole heals. All the methods share those structures, so their agreement doesn't make such a jump a trend in etching. None has been checked against a measurement. RPBE, rev-vdW-DF2 and HSE06 are single points on the r²SCAN+rVV10 structures and lattice, and of those only rev-vdW-DF2 has dispersion. The cell keeps the untreated lattice, so a modified layer can be strained. Energies have no zero-point, thermal or spin–orbit terms, and none is a barrier."], "members": [{"member": "1.1 per nm², or 1/6 for each (1×1) cell of the unreconstructed face", "note": "Bonds cut: 3 Al–N and 4 Al–Br. It had 2 of its 3 ligands, and took 1 from other atoms.", "r²SCAN+rVV10": 7.22, "RPBE": 4.98, "rev-vdW-DF2": 6.59, "HSE06": 6.36}, {"member": "2.2 per nm², or 1/3 for each (1×1) cell of the unreconstructed face", "note": "Bonds cut: 2 Al–N and 3 Al–Br. It had 2 of its 3 ligands, and took 1 from other atoms.", "r²SCAN+rVV10": 5.26, "RPBE": 2.58, "rev-vdW-DF2": 4.78, "HSE06": 4.12}, {"member": "3.2 per nm², or 1/2 for each (1×1) cell of the unreconstructed face", "note": "Bonds cut: 1 Al–N and 3 Al–Br. It had 3 of its 3 ligands, but by the net change it left 1 of those behind, and took 1 from other atoms.", "r²SCAN+rVV10": 2.92, "RPBE": 0.95, "rev-vdW-DF2": 2.63, "HSE06": 1.97}, {"member": "4.3 per nm², or 2/3 for each (1×1) cell of the unreconstructed face", "note": "Bonds cut: 1 Al–Br. It had 3 of its 3 ligands already.", "RPBE": -0.22, "rev-vdW-DF2": 0.54, "HSE06": 0.08}]}]}